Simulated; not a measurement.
{"material": "Pnma MoO₃(100) on Pm-3m PbTiO₃(110)", "family": "junctions of semiconductors and insulators", "design": {"substrate": "PbTiO3 Pm-3m", "film": "MoO3", "fit": 1}, "method": "One abrupt interface between two stoichiometric slabs in vacuum, at 0 K, with the film strained to the substrate. Indices are on the axes of each space group's standard setting. Each crystal was relaxed beforehand in r²SCAN+rVV10 in VASP. The learned potential PET-MAD ranked its faces and endings, and with D3 chose the arrangement, and but for magnetic metals and some other magnets set the film's thinning and inner displacements and each slab's far face, which DFT holds as they are. r²SCAN+rVV10 in our DFT code (PAW, 480 eV, dipole correction) relaxed up to 6 Å on each side of the interface, and the same atoms of each slab alone, for up to three pairs of endings. The values are those of the pair with the highest work of separation less the cost of its two cuts, which is the potential's less what the bare slabs gain in DFT. Band edges are those of the unstrained bulk crystals in HSE06, plus any spin–orbit shift from r²SCAN in VASP, lined up by the atoms' potentials in each slab's middle, and followed to the interface along any field there.", "check_against_measurements": {"summary": "The valence offsets were compared with published measurements on 103 pairs, whatever face was measured, and the conduction offsets on 40, many of them derived from measured gaps. They were 0.91 and 0.93 eV off (root mean square). Half of the valence offsets were within 0.38 eV, but 19 missed by over 1 eV, and the worst by 3.9 eV. Sorted afterwards, those with a face that is said to be made neutral by a partly filled plane, or with a warning of a field, did no better than predicting no change, and those with a gap of over 6 eV were about 1.2 eV off. The work and the dipole are unchecked. About a fifth of the library was added after this comparison: most of its magnets, ordered alloys and semimetals, every crystal of over 24 atoms, and those with Pr, Nd or a noble gas.", "properties": {"valence offset": {"bar": "missed, with a mean error in a change of 0.92 eV, against a bar of 0.35 and 1.76 for predicting no change", "least_change_taken_as_resolved": "0.95 eV"}, "conduction offset": {"bar": "missed, with a mean error in a change of 0.70 eV, against a bar of 0.35 and 1.42 for predicting no change", "least_change_taken_as_resolved": "0.95 eV"}}}, "warnings": ["Nothing tests how far the two crystals would react in time, or whether this interface could be grown. Other faces, endings or oxygen contents can give very different values."], "caution": "Some of these results are doubtful; see the notes after them.", "substrate": {"formula": "PbTiO3", "space_group": "Pm-3m", "lattice_lengths_A": [3.93, 3.93, 3.93], "face": "(110)", "cells_in_the_ending": 1, "outer_planes_before_relaxing": "O, PbTiO at 1.4 Å, O₂ at 2.8 Å (the cut goes through a plane of O₂, and leaves it partly filled, with O)", "on_the_relaxed_bare_face": "each element's outermost atom lies at a depth of 0.0 Å for O, 0.5 Å for Pb and 1.6 Å for Ti", "hse06_gap_eV": 2.71, "r2scan_rvv10_gap_without_spin_orbit_coupling_eV": 1.91, "spin_orbit_coupling_included": true, "bare_ionisation_energy_eV": 5.96, "bare_electron_affinity_eV": 3.25}, "film": {"formula": "MoO3", "space_group": "Pnma", "lattice_lengths_A": [13.616, 3.687, 3.901], "face": "(100)", "cells_in_the_ending": 1, "outer_planes_before_relaxing": "O, MoO at 1.8 Å, O at 2.2 Å", "on_the_relaxed_bare_face": "each element's outermost atom lies at a depth of 0.0 Å for O and 1.7 Å for Mo", "note": "The lattice lengths are the unstrained crystal's, and the bare levels the strained film's.", "hse06_gap_eV": 3.2, "r2scan_rvv10_gap_without_spin_orbit_coupling_eV": 2.25, "spin_orbit_coupling_included": true, "bare_ionisation_energy_eV": 9.53, "bare_electron_affinity_eV": 6.32}, "fit": "3 cells of MoO₃(100) on 2 of PbTiO₃(110), with [001] along [001], in 43.7 Å² and 142 atoms; the film is strained by +0.7% and +0.5% in the plane and −0.5% along its normal", "values": {"valence_offset_eV": -2.84, "conduction_offset_eV": -2.35, "work_of_separation_J_per_m2": 0.27, "shortest_distance_across_A": 2.73, "interface_dipole_eV": 0.72, "alignment": "staggered (type II), with the lower conduction edge in MoO₃ and the higher valence edge in PbTiO₃"}, "standard_errors": {"valence_offset_eV": 0.2, "conduction_offset_eV": 0.2, "interface_dipole_eV": 0.2}, "definitions": {"valence_offset_eV": "The film's valence edge less the substrate's.", "conduction_offset_eV": "The film's conduction edge less the substrate's.", "work_of_separation_J_per_m2": "The energy to part the interface into two relaxed slabs, with the film still strained.", "shortest_distance_across_A": "The shortest distance between an atom of the substrate and one of the film.", "interface_dipole_eV": "How far joining raises the film's levels against the substrate's, from where a common vacuum level puts them.", "standard_errors": "Rough allowances for tied endings, a field in a slab, charge in r²SCAN's bands or a semimetal's gap on the k-mesh. They aren't statistical, and leave out the method's own error."}, "search": ["the learned potential PET-MAD, with D3's dispersion, relaxed 32 placings, and has a work of separation of 0.65 J/m² for this one", "PbTiO₃ ends, before relaxing and in one cell of its face, in O, PbTiO at 1.4 Å, O₂ at 2.8 Å (the cut goes through a plane of O₂, and leaves it partly filled, with O)", "MoO₃ ends, before relaxing and in one cell of its face, in O, MoO at 1.8 Å, O at 2.2 Å"], "other_endings": [], "bonding": "shortest distance across 2.73 Å (O–Pb, the film's atom first); contacts within 1.17 times their covalent radii and 0.7 Å of both atoms' shortest: none", "structure": {"cell_A": [[3.93, 0.0, 0.0], [0.0, 11.115, 0.0], [0.0, 0.0, 56.0]], "symbols": "O Pb Ti O O O Pb Ti O O O Pb Ti O O O Pb Ti O O O Pb Ti O O O Pb Ti O O O Pb Ti O O O Pb Ti O O O Pb Ti O O O Pb Ti O O O Pb Ti O O O Pb Ti O O O Pb Ti O O O Pb Ti O O O Mo O O O O Mo O O Mo O O O O Mo O O Mo O O O O Mo O O Mo O O O O Mo O O Mo O O O O Mo O O Mo O O O O Mo O O Mo O O O O Mo O O Mo O O O O Mo O O Mo O O O O Mo O", "substrate_atoms": 70, "positions_from_the_learned_potential_A": [[1.98, 3.83, 7.2], [0.02, 10.51, 7.66], [1.98, 2.84, 8.84], [0.01, 2.86, 8.66], [1.97, 1.23, 9.81], [1.96, 4.08, 10.11], [0.04, 3.03, 11.53], [2.05, 0.15, 11.31], [3.92, 11.07, 11.45], [1.96, 4.17, 12.77], [1.96, 1.39, 12.77], [0.0, 0.0, 14.16], [1.96, 2.78, 14.16], [0.0, 2.78, 14.16], [1.96, 1.39, 15.55], [1.96, 4.17, 15.55], [0.0, 2.78, 16.94], [1.96, 0.0, 16.94], [0.0, 0.0, 16.94], [1.96, 4.17, 18.33], [1.96, 1.39, 18.33], [0.0, 0.0, 19.72], [1.96, 2.78, 19.72], [0.0, 2.78, 19.72], [1.95, 1.38, 21.11], [1.94, 4.14, 21.04], [0.05, 2.98, 22.41], [2.02, 0.14, 22.6], [3.92, 11.04, 22.38], [1.96, 4.04, 23.72], [1.96, 1.25, 24.01], [0.0, 10.21, 26.72], [2.01, 2.87, 25.07], [3.92, 2.85, 25.21], [1.96, 3.9, 26.64], [1.98, 9.39, 7.2], [0.02, 4.95, 7.66], [1.98, 8.39, 8.84], [0.01, 8.41, 8.66], [1.97, 6.78, 9.81], [1.96, 9.64, 10.11], [0.04, 8.59, 11.53], [2.05, 5.71, 11.31], [3.92, 5.51, 11.45], [1.96, 9.73, 12.77], [1.96, 6.95, 12.77], [0.0, 5.56, 14.16], [1.96, 8.34, 14.16], [0.0, 8.34, 14.16], [1.96, 6.95, 15.55], [1.96, 9.73, 15.55], [0.0, 8.34, 16.94], [1.96, 5.56, 16.94], [0.0, 5.56, 16.94], [1.96, 9.73, 18.33], [1.96, 6.95, 18.33], [0.0, 5.56, 19.72], [1.96, 8.34, 19.72], [0.0, 8.34, 19.72], [1.95, 6.93, 21.11], [1.95, 9.69, 21.04], [0.03, 8.6, 22.38], [2.05, 5.67, 22.54], [3.91, 5.47, 22.38], [1.96, 9.62, 23.71], [1.97, 6.74, 24.02], [0.01, 5.04, 26.32], [1.97, 8.35, 25.0], [0.0, 8.39, 25.15], [1.97, 9.06, 26.73], [0.21, 11.07, 48.8], [0.4, 11.07, 47.14], [2.13, 11.07, 46.94], [0.1, 1.81, 46.61], [0.1, 11.07, 44.79], [2.0, 1.81, 44.49], [3.73, 1.81, 44.27], [3.9, 1.81, 42.6], [1.94, 11.07, 42.01], [1.76, 11.07, 40.35], [0.03, 11.03, 40.13], [2.07, 1.8, 39.82], [2.07, 11.06, 38.01], [0.17, 1.83, 37.7], [2.37, 1.78, 37.49], [2.2, 1.77, 35.83], [0.23, 11.04, 35.24], [0.39, 11.04, 33.58], [2.11, 11.03, 33.33], [0.09, 1.77, 33.02], [0.06, 11.04, 31.11], [1.97, 1.78, 30.79], [3.7, 1.77, 30.59], [3.88, 1.73, 28.92], [0.21, 3.66, 48.8], [0.4, 3.66, 47.14], [2.13, 3.66, 46.94], [0.1, 5.51, 46.61], [0.1, 3.66, 44.79], [2.0, 5.51, 44.49], [3.73, 5.52, 44.27], [3.9, 5.52, 42.6], [1.94, 3.66, 42.01], [1.76, 3.66, 40.35], [0.03, 3.62, 40.13], [2.07, 5.5, 39.82], [2.07, 3.65, 38.01], [0.17, 5.54, 37.7], [2.37, 5.49, 37.49], [2.2, 5.48, 35.83], [0.23, 3.63, 35.24], [0.38, 3.62, 33.58], [2.11, 3.63, 33.32], [0.08, 5.48, 33.02], [0.07, 3.63, 31.11], [1.97, 5.47, 30.79], [3.69, 5.46, 30.59], [3.88, 5.44, 28.9], [0.21, 7.37, 48.8], [0.4, 7.36, 47.14], [2.13, 7.37, 46.94], [0.1, 9.22, 46.61], [0.1, 7.37, 44.79], [2.0, 9.22, 44.49], [3.73, 9.22, 44.27], [3.9, 9.22, 42.6], [1.94, 7.37, 42.01], [1.76, 7.36, 40.35], [0.03, 7.33, 40.13], [2.07, 9.21, 39.82], [2.07, 7.36, 38.01], [0.17, 9.24, 37.7], [2.37, 9.19, 37.49], [2.2, 9.18, 35.83], [0.23, 7.33, 35.24], [0.38, 7.32, 33.58], [2.11, 7.33, 33.32], [0.09, 9.18, 32.96], [0.07, 7.31, 31.09], [1.97, 9.17, 30.86], [3.69, 9.17, 30.69], [3.91, 9.24, 29.0]], "relaxed_positions_A": [[1.98, 3.83, 7.2], [0.02, 10.51, 7.66], [1.98, 2.84, 8.84], [0.01, 2.86, 8.66], [1.97, 1.23, 9.81], [1.96, 4.08, 10.11], [0.04, 3.03, 11.53], [2.05, 0.15, 11.31], [3.92, 11.07, 11.45], [1.96, 4.17, 12.77], [1.96, 1.39, 12.77], [0.0, 0.0, 14.16], [1.96, 2.78, 14.16], [0.0, 2.78, 14.16], [1.96, 1.39, 15.55], [1.96, 4.17, 15.55], [0.0, 2.78, 16.94], [1.96, 0.0, 16.94], [0.0, 0.0, 16.94], [1.96, 4.17, 18.33], [1.96, 1.39, 18.33], [0.0, 0.0, 19.72], [1.96, 2.78, 19.72], [0.0, 2.78, 19.72], [1.96, 1.39, 21.16], [1.95, 4.15, 21.07], [0.03, 2.97, 22.39], [1.99, 0.12, 22.6], [3.92, 11.02, 22.42], [1.95, 3.99, 23.73], [1.96, 1.16, 24.09], [0.0, 10.34, 26.42], [1.98, 2.81, 25.07], [3.93, 2.83, 25.19], [1.96, 3.91, 26.62], [1.98, 9.39, 7.2], [0.02, 4.95, 7.66], [1.98, 8.39, 8.84], [0.01, 8.41, 8.66], [1.97, 6.78, 9.81], [1.96, 9.64, 10.11], [0.04, 8.59, 11.53], [2.05, 5.71, 11.31], [3.92, 5.51, 11.45], [1.96, 9.73, 12.77], [1.96, 6.95, 12.77], [0.0, 5.56, 14.16], [1.96, 8.34, 14.16], [0.0, 8.34, 14.16], [1.96, 6.95, 15.55], [1.96, 9.73, 15.55], [0.0, 8.34, 16.94], [1.96, 5.56, 16.94], [0.0, 5.56, 16.94], [1.96, 9.73, 18.33], [1.96, 6.95, 18.33], [0.0, 5.56, 19.72], [1.96, 8.34, 19.72], [0.0, 8.34, 19.72], [1.95, 6.94, 21.16], [1.96, 9.69, 21.06], [0.02, 8.58, 22.36], [2.03, 5.65, 22.55], [3.91, 5.45, 22.44], [1.96, 9.56, 23.73], [1.96, 6.67, 24.11], [0.01, 5.04, 26.1], [1.97, 8.31, 25.01], [-0.0, 8.38, 25.17], [1.96, 9.19, 26.7], [0.19, 11.07, 48.66], [0.37, 11.07, 47.01], [2.11, 11.07, 46.8], [0.07, 1.81, 46.47], [0.07, 11.07, 44.65], [1.97, 1.81, 44.35], [3.7, 1.81, 44.13], [3.87, 1.81, 42.47], [1.91, 11.07, 41.88], [1.73, 11.06, 40.21], [0.01, 11.03, 40.0], [2.04, 1.8, 39.69], [2.04, 11.06, 37.88], [0.14, 1.83, 37.57], [2.35, 1.78, 37.35], [2.17, 1.77, 35.69], [0.21, 11.03, 35.1], [0.39, 11.04, 33.44], [2.12, 11.03, 33.24], [0.09, 1.78, 32.92], [0.05, 11.03, 31.14], [1.97, 1.77, 30.77], [3.71, 1.77, 30.57], [3.88, 1.69, 28.91], [0.19, 3.66, 48.66], [0.37, 3.66, 47.01], [2.11, 3.66, 46.8], [0.07, 5.51, 46.47], [0.07, 3.66, 44.65], [1.97, 5.51, 44.35], [3.7, 5.52, 44.13], [3.87, 5.52, 42.47], [1.91, 3.66, 41.88], [1.73, 3.66, 40.21], [0.01, 3.62, 40.0], [2.04, 5.5, 39.69], [2.04, 3.65, 37.88], [0.14, 5.54, 37.57], [2.35, 5.49, 37.35], [2.17, 5.47, 35.69], [0.21, 3.63, 35.1], [0.39, 3.62, 33.44], [2.12, 3.63, 33.23], [0.09, 5.48, 32.9], [0.05, 3.63, 31.09], [1.97, 5.48, 30.77], [3.7, 5.47, 30.58], [3.89, 5.48, 28.91], [0.19, 7.37, 48.66], [0.37, 7.36, 47.01], [2.11, 7.36, 46.8], [0.07, 9.22, 46.47], [0.07, 7.37, 44.65], [1.97, 9.22, 44.35], [3.7, 9.22, 44.13], [3.87, 9.22, 42.47], [1.91, 7.37, 41.88], [1.73, 7.36, 40.21], [0.01, 7.33, 40.0], [2.04, 9.21, 39.69], [2.04, 7.36, 37.88], [0.14, 9.24, 37.57], [2.35, 9.19, 37.35], [2.17, 9.18, 35.69], [0.21, 7.33, 35.1], [0.39, 7.33, 33.44], [2.12, 7.32, 33.23], [0.09, 9.18, 32.92], [0.05, 7.33, 31.1], [1.96, 9.18, 30.79], [3.7, 9.19, 30.61], [3.89, 9.28, 28.94]], "largest_force_eV_per_A": 0.041}, "notes_on_the_results": {"warnings": ["PbTiO₃'s bare levels, and so the dipole, are those of its partly filled plane, and may be far from a real surface's. So may the line-up, where the crystals hardly bond.", "In r²SCAN's narrower gaps the two crystals' bands overlap, so charge that passes between them may make the offsets too small.", "The joined cell has rearranged, moving an atom of Pb in PbTiO₃ by 1.4 Å, and another search could end elsewhere."]}, "run_times": ["structure search with the learned potential PET-MAD and D3 (142 atoms): 460 s on 16 vCPUs (AMD EPYC).", "r²SCAN+rVV10 potentials and edges of a bulk crystal in our DFT code, 2 runs (5 to 16 atoms): 6 to 7 s each on 16 vCPUs (AMD EPYC).", "HSE06 band edges of a bulk crystal in our DFT code, 2 runs (5 to 16 atoms): 5 to 13 s each on 16 vCPUs (AMD EPYC, Intel Xeon).", "r²SCAN+rVV10 relaxation of a slab in our DFT code, 3 runs (70 to 142 atoms): 69 to 548 s each on 16 vCPUs (AMD EPYC, Intel Xeon).", "r²SCAN+rVV10 single point of a slab in our DFT code, 3 runs (70 to 142 atoms): 34 to 123 s each on 16 vCPUs (AMD EPYC)."]}